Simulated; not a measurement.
{"series": "Adsorption of substituted benzenes on bare anatase TiO₂(101)", "what_changes": "the substituent", "about": "These values are gathered from the members' own records, and the series may have further members that aren't given here. A pair of members is compared in the methods that have both. The methods disagree on it if two put it in opposite orders, each by more than any stated margin, and it's otherwise too close to tell if one is within that margin. Signs are counted likewise. A percentage is null where the mean size is within the margin. Agreement between methods doesn't show that they're right.", "quantities": [{"quantity": "adsorption energy, in eV", "methods_and_checks": ["Plane-wave PAW DFT, with one adsorbate in a periodic slab's cell. A learned potential proposed the poses, r²SCAN+rVV10 relaxed the best, and the other functionals took its lowest structure, which they relaxed again on metals and left as it was elsewhere, so another form may be lower in them. Each value is for the lowest structure found in which the adsorbate stays whole, counted from the clean slab and the free adsorbate, and is negative for binding. A member that reacted in every start, or in effect in its lowest structure, is missing. Reactions weren't searched for and no barrier was calculated, so a member with no remark on a lower product may be only metastable too. Members can also differ in their cell, as each one's coverage shows, and unlike surfaces in their slab's thickness and in how fully they're ended."], "members": [{"member": "C6H6", "note": "0.9 per nm²; C partly bonded to the surface's Ti at 3.03 Å", "r²SCAN+rVV10": -0.61, "rev-vdW-DF2": -0.49, "RPBE-D3": -0.61, "HSE06-D3": -0.74, "ωB97M-V": -0.65}, {"member": "aniline", "note": "0.9 per nm²; N bonded to the surface's Ti at 2.34 Å", "r²SCAN+rVV10": -1.46, "rev-vdW-DF2": -1.26, "RPBE-D3": -1.33, "HSE06-D3": -1.58, "ωB97M-V": -1.55}, {"member": "phenol", "note": "0.9 per nm²; O bonded to the surface's Ti at 2.39 Å, hydrogen-bonded", "r²SCAN+rVV10": -1.18, "rev-vdW-DF2": -0.98, "RPBE-D3": -1.0, "HSE06-D3": -1.23, "ωB97M-V": -1.23}], "agreement": {"margin": 0.05, "all methods": {"on_each_member's_sign": {"agree": 3, "disagree": 0}, "on_each_pair's_order": {"agree": 3, "disagree": 0}}, "rev-vdW-DF2 against r²SCAN+rVV10": {"on_each_member's_sign": {"agree": 3, "disagree": 0}, "on_each_pair's_order": {"agree": 3, "disagree": 0}, "mean_difference": 0.173, "mean_absolute_difference_as_percent_of_the_mean_size": 16.0, "mean_absolute_difference_in_changes_between_members_as_percent_of_their_mean_size": 9.4}, "RPBE-D3 against r²SCAN+rVV10": {"on_each_member's_sign": {"agree": 3, "disagree": 0}, "on_each_pair's_order": {"agree": 3, "disagree": 0}, "mean_difference": 0.103, "mean_absolute_difference_as_percent_of_the_mean_size": 9.5, "mean_absolute_difference_in_changes_between_members_as_percent_of_their_mean_size": 21.2}, "HSE06-D3 against r²SCAN+rVV10": {"on_each_member's_sign": {"agree": 3, "disagree": 0}, "on_each_pair's_order": {"agree": 3, "disagree": 0}, "mean_difference": -0.1, "mean_absolute_difference_as_percent_of_the_mean_size": 9.2, "mean_absolute_difference_in_changes_between_members_as_percent_of_their_mean_size": 9.4}, "ωB97M-V against r²SCAN+rVV10": {"on_each_member's_sign": {"agree": 3, "disagree": 0}, "on_each_pair's_order": {"agree": 3, "disagree": 0}, "mean_difference": -0.06, "mean_absolute_difference_as_percent_of_the_mean_size": 5.5, "mean_absolute_difference_in_changes_between_members_as_percent_of_their_mean_size": 5.9}}}]}